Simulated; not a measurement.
{"series": "Rh clusters on bare AlN(10-10)", "what_changes": "the number of atoms", "about": "These values are gathered from the members' own records, and the series may have further members that aren't given here. A pair of members is compared in the methods that have both. The methods disagree on it if two put it in opposite orders, each by more than any stated margin, and it's otherwise too close to tell if one is within that margin. Signs are counted likewise. A percentage is null where the mean size is within the margin. Agreement between methods doesn't show that they're right.", "quantities": [{"quantity": "binding of the last atom, against a lone adatom, in eV", "methods_and_checks": ["Slab DFT in our DFT code, on the lowest flat and heaped clusters that a search with learned potentials and DFT found. Each semilocal method relaxed those, and any hybrid's or VASP's values are single points. A positive binding is a gain. One that breaks or much stretches a bond of the slab counts as reacted, and is used only where no other was found, or where most clusters react. A cluster is heaped if an atom sits on top of others, or stands over 1.2 Å above one and clearly further from the slab, so an upright one counts. Any other is called flat, and can be tilted, puckered or even three-dimensional. Either may be a saddle. This method missed our own marks against measurements. In r²SCAN+rVV10, dimers' binding on metals had a median error of 47% (0.09 eV; always guessing the measured median gives 34%), too strong in 6 of 14, with the right sign in 10 of 11 changes over 0.1 eV. Lone atoms' binding, nearly all on metals, had a median error of 26% (0.53 eV; always guessing the measured median gives 15%), too strong in 21 of 26, with the right sign in 48 of 62 changes over 0.1 eV. Whether the flat cluster of six is the lower gave the observed wetting in 50 of 59 pairs, and wrongly said 'wets' in 9 and 'does not wet' in 0, while guessing that metals alone are wetted gets 50. No nitride, silica or passivated face was among these. The search can miss a form's lowest cluster, and the slab, its mesh or a sheet's cell can be too small. A search of twice the effort from another seed, on 25 random pairs whose surface mostly stays intact, ended over 0.1 eV lower for 8 of 129 structures and as much higher for 1 (by at most 1.2 eV, or 11% of that one's binding against free atoms). It found 6 forms that the first hadn't, and missed 3. With a denser mesh (and a metal one layer thicker) or a wider sheet, the binding per atom of 12 clusters of four against free atoms moved by at most 0.09 eV (2%). Heaped less flat moved by at most 0.11 eV (10% of its mean size), but for one case whose new search missed the lowest heap, by 2.0 eV."], "members": [{"member": "2 atoms", "r²SCAN+rVV10": 1.0, "PBEsol": 1.1, "rev-vdW-DF2": 1.2, "HSE06+D3(BJ)": 0.75}, {"member": "3 atoms", "r²SCAN+rVV10": 0.92, "PBEsol": 1.12, "rev-vdW-DF2": 1.08}, {"member": "4 atoms", "note": "Its own record lists doubts.", "r²SCAN+rVV10": 0.92, "PBEsol": 0.92, "rev-vdW-DF2": 0.96}, {"member": "5 atoms", "note": "Its own record lists doubts.", "r²SCAN+rVV10": 1.74, "PBEsol": 1.54, "rev-vdW-DF2": 1.41}, {"member": "6 atoms", "note": "Its flat form's atoms differ in height by 0.9 Å, so that form isn't a level layer. Its own record lists doubts.", "r²SCAN+rVV10": 1.24, "PBEsol": 1.56, "rev-vdW-DF2": 1.48}], "agreement": {"margin": 0.05, "all methods": {"on_each_member's_sign": {"agree": 5, "disagree": 0}, "on_each_pair's_order": {"agree": 7, "disagree": 1, "too_close_to_tell": 2}}, "PBEsol against r²SCAN+rVV10": {"on_each_member's_sign": {"agree": 5, "disagree": 0}, "on_each_pair's_order": {"agree": 7, "disagree": 0, "too_close_to_tell": 3}, "mean_difference": 0.084, "mean_absolute_difference_as_percent_of_the_mean_size": 14.1, "mean_absolute_difference_in_changes_between_members_as_percent_of_their_mean_size": 63.3}, "rev-vdW-DF2 against r²SCAN+rVV10": {"on_each_member's_sign": {"agree": 5, "disagree": 0}, "on_each_pair's_order": {"agree": 8, "disagree": 1, "too_close_to_tell": 1}, "mean_difference": 0.062, "mean_absolute_difference_as_percent_of_the_mean_size": 16.7, "mean_absolute_difference_in_changes_between_members_as_percent_of_their_mean_size": 66.3}}}, {"quantity": "energy per atom over the bulk metal, in eV", "methods_and_checks": ["Slab DFT in our DFT code, on the lowest flat and heaped clusters that a search with learned potentials and DFT found. Each semilocal method relaxed those, and any hybrid's or VASP's values are single points. A positive binding is a gain. One that breaks or much stretches a bond of the slab counts as reacted, and is used only where no other was found, or where most clusters react. A cluster is heaped if an atom sits on top of others, or stands over 1.2 Å above one and clearly further from the slab, so an upright one counts. Any other is called flat, and can be tilted, puckered or even three-dimensional. Either may be a saddle. This method missed our own marks against measurements. In r²SCAN+rVV10, dimers' binding on metals had a median error of 47% (0.09 eV; always guessing the measured median gives 34%), too strong in 6 of 14, with the right sign in 10 of 11 changes over 0.1 eV. Lone atoms' binding, nearly all on metals, had a median error of 26% (0.53 eV; always guessing the measured median gives 15%), too strong in 21 of 26, with the right sign in 48 of 62 changes over 0.1 eV. Whether the flat cluster of six is the lower gave the observed wetting in 50 of 59 pairs, and wrongly said 'wets' in 9 and 'does not wet' in 0, while guessing that metals alone are wetted gets 50. No nitride, silica or passivated face was among these. The search can miss a form's lowest cluster, and the slab, its mesh or a sheet's cell can be too small. A search of twice the effort from another seed, on 25 random pairs whose surface mostly stays intact, ended over 0.1 eV lower for 8 of 129 structures and as much higher for 1 (by at most 1.2 eV, or 11% of that one's binding against free atoms). It found 6 forms that the first hadn't, and missed 3. With a denser mesh (and a metal one layer thicker) or a wider sheet, the binding per atom of 12 clusters of four against free atoms moved by at most 0.09 eV (2%). Heaped less flat moved by at most 0.11 eV (10% of its mean size), but for one case whose new search missed the lowest heap, by 2.0 eV."], "members": [{"member": "2 atoms", "r²SCAN+rVV10": 1.92, "PBEsol": 2.04, "rev-vdW-DF2": 1.84}, {"member": "3 atoms", "r²SCAN+rVV10": 1.78, "PBEsol": 1.85, "rev-vdW-DF2": 1.68}, {"member": "4 atoms", "note": "Its own record lists doubts.", "r²SCAN+rVV10": 1.71, "PBEsol": 1.8, "rev-vdW-DF2": 1.62}, {"member": "5 atoms", "note": "Its own record lists doubts.", "r²SCAN+rVV10": 1.51, "PBEsol": 1.65, "rev-vdW-DF2": 1.51}, {"member": "6 atoms", "note": "Its flat form's atoms differ in height by 0.9 Å, so that form isn't a level layer. Its own record lists doubts.", "r²SCAN+rVV10": 1.45, "PBEsol": 1.55, "rev-vdW-DF2": 1.41}], "agreement": {"margin": 0.04, "all methods": {"on_each_member's_sign": {"agree": 5, "disagree": 0}, "on_each_pair's_order": {"agree": 10, "disagree": 0}}, "PBEsol against r²SCAN+rVV10": {"on_each_member's_sign": {"agree": 5, "disagree": 0}, "on_each_pair's_order": {"agree": 10, "disagree": 0}, "mean_difference": 0.104, "mean_absolute_difference_as_percent_of_the_mean_size": 6.2, "mean_absolute_difference_in_changes_between_members_as_percent_of_their_mean_size": 14.0}, "rev-vdW-DF2 against r²SCAN+rVV10": {"on_each_member's_sign": {"agree": 5, "disagree": 0}, "on_each_pair's_order": {"agree": 10, "disagree": 0}, "mean_difference": -0.062, "mean_absolute_difference_as_percent_of_the_mean_size": 3.7, "mean_absolute_difference_in_changes_between_members_as_percent_of_their_mean_size": 20.7}}}, {"quantity": "heaped less flat, for the whole cluster (positive if flat is lower), in eV", "methods_and_checks": ["Slab DFT in our DFT code, on the lowest flat and heaped clusters that a search with learned potentials and DFT found. Each semilocal method relaxed those, and any hybrid's or VASP's values are single points. A positive binding is a gain. One that breaks or much stretches a bond of the slab counts as reacted, and is used only where no other was found, or where most clusters react. A cluster is heaped if an atom sits on top of others, or stands over 1.2 Å above one and clearly further from the slab, so an upright one counts. Any other is called flat, and can be tilted, puckered or even three-dimensional. Either may be a saddle. This method missed our own marks against measurements. In r²SCAN+rVV10, dimers' binding on metals had a median error of 47% (0.09 eV; always guessing the measured median gives 34%), too strong in 6 of 14, with the right sign in 10 of 11 changes over 0.1 eV. Lone atoms' binding, nearly all on metals, had a median error of 26% (0.53 eV; always guessing the measured median gives 15%), too strong in 21 of 26, with the right sign in 48 of 62 changes over 0.1 eV. Whether the flat cluster of six is the lower gave the observed wetting in 50 of 59 pairs, and wrongly said 'wets' in 9 and 'does not wet' in 0, while guessing that metals alone are wetted gets 50. No nitride, silica or passivated face was among these. The search can miss a form's lowest cluster, and the slab, its mesh or a sheet's cell can be too small. A search of twice the effort from another seed, on 25 random pairs whose surface mostly stays intact, ended over 0.1 eV lower for 8 of 129 structures and as much higher for 1 (by at most 1.2 eV, or 11% of that one's binding against free atoms). It found 6 forms that the first hadn't, and missed 3. With a denser mesh (and a metal one layer thicker) or a wider sheet, the binding per atom of 12 clusters of four against free atoms moved by at most 0.09 eV (2%). Heaped less flat moved by at most 0.11 eV (10% of its mean size), but for one case whose new search missed the lowest heap, by 2.0 eV."], "members": [{"member": "4 atoms", "note": "Its own record lists doubts.", "r²SCAN+rVV10": 0.11, "PBEsol": 0.32, "rev-vdW-DF2": 0.5, "HSE06+D3(BJ)": 0.16}, {"member": "5 atoms", "note": "Its own record lists doubts.", "r²SCAN+rVV10": 0.18, "PBEsol": -0.06, "rev-vdW-DF2": 0.14}, {"member": "6 atoms", "note": "Its flat form's atoms differ in height by 0.9 Å, so that form isn't a level layer. Its own record lists doubts.", "r²SCAN+rVV10": 0.39, "PBEsol": 0.26, "rev-vdW-DF2": 0.34, "HSE06+D3(BJ)": 0.23}], "agreement": {"margin": 0.05, "all methods": {"on_each_member's_sign": {"agree": 2, "disagree": 1}, "on_each_pair's_order": {"agree": 1, "disagree": 2}}, "PBEsol against r²SCAN+rVV10": {"on_each_member's_sign": {"agree": 2, "disagree": 1}, "on_each_pair's_order": {"agree": 1, "disagree": 2}, "mean_difference": -0.0533, "mean_absolute_difference_as_percent_of_the_mean_size": 85.3, "mean_absolute_difference_in_changes_between_members_as_percent_of_their_mean_size": 160.7}, "rev-vdW-DF2 against r²SCAN+rVV10": {"on_each_member's_sign": {"agree": 3, "disagree": 0}, "on_each_pair's_order": {"agree": 1, "disagree": 2}, "mean_difference": 0.1, "mean_absolute_difference_as_percent_of_the_mean_size": 70.6, "mean_absolute_difference_in_changes_between_members_as_percent_of_their_mean_size": 157.1}, "HSE06+D3(BJ) against r²SCAN+rVV10": {"on_each_member's_sign": {"agree": 2, "disagree": 0}, "on_each_pair's_order": {"agree": 1, "disagree": 0}, "mean_difference": -0.055, "mean_absolute_difference_as_percent_of_the_mean_size": 42.0, "mean_absolute_difference_in_changes_between_members_as_percent_of_their_mean_size": 75.0}}}]}